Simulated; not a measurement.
{"formula": "Tl2In3At5", "space_group": "C2/m", "property": "orbital make-up of the electronic states", "method": {"name": "r²SCAN+rVV10, with Löwdin's projections of the states", "program": "our DFT code", "known_error": "In our tests on 61 crystals, our DFT code and VASP agreed within 0.05 eV on a centre and 1 point on a share nine times in ten, but another choice of orbitals often changes a share by 10 to 60% of itself, and typically moves a centre by 0.1 eV, or by 0.3 for an early metal's d and 0.7 for a metal's p."}, "notes": ["Our DFT code projects the states on free atoms' orbitals, made orthogonal by Löwdin's method, and our own script averages over energy, so counts and shares are approximate.", "A shell's centre is the mean energy of the middle 80% of its filled states, over all its element's atoms, and its marks are the means around their 10% and 90% points. Its count includes its share of the bonds, so a formally empty shell has one too.", "Energies are from the valence-band top, and states are counted down to −17 eV. A shell may have gaps between its marks, so its centre is a mean and needn't be a level. Weight in a distant band can pull a mark far out, and the centre too.", "The shares of the highest filled and the lowest empty state are means over any states that are degenerate with them. Those within 0.3 eV can differ, since a flatter band nearby can outweigh that state.", "The rest of the states lies in shells that aren't named, such as most elements' outer s, or in no orbital, as between the atoms.", "These states are calculated without spin–orbit coupling, which would split At 6p, In 5p and Tl 6p, and could mix or swap the make-up of the band edges.", "The remaining notes are on the crystal's structure and ground state.", "Nearly all the compounds of At from which the hull is built are copies of like elements' compounds, so a missing competing phase is likelier than usual.", "Spin–orbit coupling, left out unless a result names it, is strong in At. In our r²SCAN tests it raised four astatides' formation energies by 0.2 eV per At atom, lowered KAtF₄'s by as much, and narrowed the astatides' gaps by up to 0.9 eV.", "The ground state's two gaps alone don't show whether spin–orbit coupling has inverted the bands.", "Without spin–orbit coupling, a narrow gap in r²SCAN+rVV10 of a compound of Sb, Te, Hg or Tl can be too wide as well as too narrow.", "With spin–orbit coupling a gap in r²SCAN+rVV10 is usually too narrow, unless the bands are inverted, so it needn't be nearer the real one than the gap without."], "structure": {"cell": {"a": 16.444, "b": 4.959, "c": 12.122, "beta": 119.44}, "sites": [["Tl", "4i", 0.3986, 0, 0.6014], ["In", "2a", 0, 0, 0], ["In", "4i", 0.1967, 0, 0.7996], ["At", "2c", 0, 0, 0.5], ["At", "4i", 0.2012, 0, 0.2966], ["At", "4i", 0.3994, 0, 0.0974]], "relaxed_in": "r²SCAN+rVV10", "starting_structure": "a guess, made by putting other elements into another crystal's structure, with its cell estimated from like compounds, by learned potentials and a fit to DFT's volumes"}, "values": {"filled_shells": {"Tl 6s": {"electrons_per_atom": 2.0, "centre_eV": -5.23, "lower_mark_eV": -6.1, "upper_mark_eV": -1.5}, "Tl 6p": {"electrons_per_atom": 1.0, "centre_eV": -3.68, "lower_mark_eV": -13.4, "upper_mark_eV": -1.4}, "In 5s": {"electrons_per_atom": 1.9, "centre_eV": -3.53, "lower_mark_eV": -5.2, "upper_mark_eV": -0.6}, "In 5p": {"electrons_per_atom": 1.1, "centre_eV": -3.59, "lower_mark_eV": -12.9, "upper_mark_eV": -1.5}, "At 6p": {"electrons_per_atom": 5.1, "centre_eV": -2.49, "lower_mark_eV": -4.6, "upper_mark_eV": -1.1}}, "shares_within_0.3_eV_of_the_valence_band_top_percent": {"At 6p": 51, "In 5s": 36, "Tl 6s": 4, "In 5p": 4, "Tl 6p": 3, "the rest": 2}, "shares_within_0.3_eV_of_the_conduction_band_bottom_percent": {"In 5p": 50, "Tl 6p": 31, "At 6p": 3, "In 5s": 1, "the rest": 14}, "shares_of_the_highest_filled_state_percent": {"At 6p": 54, "In 5s": 37, "Tl 6s": 7, "In 5p": 1, "the rest": 1}, "shares_of_the_lowest_empty_state_percent": {"In 5p": 55, "Tl 6p": 31, "the rest": 15}}, "ground_state": {"method": "r²SCAN+rVV10", "program": "our DFT code", "energy_above_hull_meV_per_atom": 38, "magnetic_order": "none"}, "run_times": {"this_property": ["Our DFT code, r²SCAN+rVV10 single point with density of states (10 atoms, 6×6×6 k-mesh, 12×12×12 k-mesh for the density of states): 3.2 min on 16 vCPUs (Intel Xeon)."]}}